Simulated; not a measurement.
{"formula": "Ba7Ga10", "space_group": "R-3m", "property": "orbital make-up of the electronic states", "method": {"name": "r²SCAN, with Löwdin's projections of the states", "program": "our DFT code", "known_error": "In our tests on 61 crystals, our DFT code and VASP agreed within 0.05 eV on a centre and 1 point on a share nine times in ten, but another choice of orbitals often changes a share by 10 to 60% of itself, and typically moves a centre by 0.1 eV, or by 0.3 for an early metal's d and 0.7 for a metal's p."}, "notes": ["Our DFT code projects the states on free atoms' orbitals, made orthogonal by Löwdin's method, and our own script averages over energy, so counts and shares are approximate.", "A shell's centre is the mean energy of the middle 80% of its filled states, over all its element's atoms, and its marks are the means around their 10% and 90% points. Its count includes its share of the bonds, so a formally empty shell has one too.", "Energies are from the Fermi level, and states are counted down to −17 eV. A shell may have gaps between its marks, so its centre is a mean and needn't be a level. Weight in a distant band can pull a mark far out, and the centre too.", "Densities of states are of both spins, and are converged to about 5%, except beside narrow peaks and in dips. Those at the Fermi level are averaged over about 0.1 eV, so beside a steep edge they take in its tail.", "The rest of the states lies in shells that aren't named, such as most elements' outer s, or in no orbital, as between the atoms. Most metals' empty p shells aren't projected on, so their neighbours' counts and shares take in part of that weight.", "The empty d shell of Ba is projected on for the shares, and not for the counts.", "The d shell of Ba is wide enough to take in part of the neighbours' states, so its weight at the Fermi level can be too high.", "These states are calculated without spin–orbit coupling, which would split Ba 5p."], "caution": "The crystal's structure or ground state is in some doubt; see the notes after the results.", "values": {"filled_shells": {"Ba 5p": {"electrons_per_atom": 5.9, "centre_eV": -14.33, "lower_mark_eV": -15.0, "upper_mark_eV": -13.7}, "Ga 4s": {"electrons_per_atom": 1.3, "centre_eV": -5.95, "lower_mark_eV": -8.9, "upper_mark_eV": -3.0}, "Ga 4p": {"electrons_per_atom": 2.6, "centre_eV": -2.45, "lower_mark_eV": -8.2, "upper_mark_eV": -0.6}}, "states_at_the_fermi_level_per_eV_per_atom": 0.35, "mean_states_per_eV_per_atom_in_ranges_from_the_fermi_level": {"−1.5 to 0 eV": 0.55, "−0.3 to 0 eV": 0.29, "0 to 0.3 eV": 0.35, "0 to 1.5 eV": 0.58}, "shares_at_the_fermi_level_percent": {"Ba 5d": 48, "Ga 4p": 38, "Ga 4s": 3, "the rest": 11}, "states_at_the_fermi_level_per_eV_per_atom_of_its_element": {"Ba 5d": 0.41, "Ga 4s": 0.021, "Ga 4p": 0.22}}, "structure": {"cell": {"a": 5.985, "c": 47.748}, "sites": [["Ba", "3a", 0, 0, 0], ["Ba", "6c", 0, 0, 0.14], ["Ba", "6c", 0, 0, 0.3706], ["Ba", "6c", 0, 0, 0.4462], ["Ga", "6c", 0, 0, 0.2182], ["Ga", "6c", 0, 0, 0.2982], ["Ga", "18h", 0.1526, 0.8474, 0.9254]], "relaxed_in": "r²SCAN", "starting_structure": "a guess, made by putting other elements into another crystal's structure, and relaxing or resizing it with learned potentials"}, "ground_state": {"method": "r²SCAN", "program": "our DFT code", "energy_above_hull_meV_per_atom": 36, "magnetic_order": "ferromagnetic"}, "notes_on_the_results": {"notes": ["Within 1.5 eV of the Fermi level the density of states, per eV and atom and averaged over about 0.1 eV, is highest (0.84) at +0.60 eV. Within 1.5 eV of the Fermi level it is lowest (0.26) at −0.20 eV.", "The remaining notes are on the crystal's structure and ground state.", "DFT often gives a metal weak moments that the real one lacks, so this one's may not be real."]}, "run_times": {"this_property": ["Our DFT code, r²SCAN single point with density of states, 8 runs (17 atoms, 13×13×13 k-mesh for the density of states, spin-polarised): from 4.5 min (7×7×7 k-mesh) to 8.6 min (11×11×11 k-mesh) on 16 vCPUs (AMD EPYC), summing to 57 min.", "Of these, the runs added for the analysis of the shells (methods run: r²SCAN) used 7.7 vCPU-hours.", "Of these, the runs added for the analysis of the Fermi level (methods run: r²SCAN) used 7.4 vCPU-hours.", "A calculation may also rest on runs that weren't added for it."]}}